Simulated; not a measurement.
{"formula": "FrInBr3", "space_group": "P-3", "property": "relaxed structure and formation energy", "method": {"name": "r²SCAN+rVV10", "program": "dft", "known_error": "On compounds with a large volume per atom in our tests, it missed measured formation enthalpies by 0.06 eV per atom and volumes by 1.7% on average."}, "notes": ["The values with spin–orbit coupling rest on a further run, with no atom moved. All the others leave it out.", "The hull is built from a list of measured and predicted phases of these elements, in the same method. Most of those were relaxed by a learned potential and then loosely by DFT, which in a few left the potential's cell as it was.", "A label such as Fr1 counts that element's sites, in the structure's order.", "The formation energy is relative to bcc Fr (a calculated form, as the solid has never been made), fcc In and solid Br₂.", "Nearly all the compounds of Fr from which the hull is built are copies of like elements' compounds, so a missing competing phase is likelier than usual.", "Francium has no stable isotope, so this crystal is radioactive.", "The gap of a halide in r²SCAN+rVV10 is typically 25 to 35% too narrow, by our tests."], "values": {"formation_energy_eV_per_atom": -1.394, "energy_above_hull_meV_per_atom": 15, "band_gap_eV": 3.04, "gap_is_direct": false, "least_direct_gap_eV": 3.1, "density_g_per_cm3": 4.77, "volume_Å3_per_atom": 40.18, "magnetic_order": "none", "formation_energy_with_spin_orbit_eV_per_atom": -1.392, "band_gap_with_spin_orbit_eV": 3.02, "least_direct_gap_with_spin_orbit_eV": 3.07, "dimensions_of_bonding": 3, "is_polar": false, "nearest_neighbours_Å": {"In–Br": 2.6, "Fr–Br": 3.54}, "neighbours": {"Fr1": "6 Br (3 at 3.54 and 3 at 3.64 Å)", "Fr2": "9 Br (3 at 3.76, 3 at 3.77 and 3 at 3.82 Å)", "In1": "3 Br at 2.60 Å and 1 In at 2.75 Å [InBr₃, with angles of 98°]", "In2": "3 Br at 2.60 Å and 1 In at 2.75 Å [InBr₃, with angles of 98°]", "Br1": "1 In at 2.60 Å and 2 Fr at 3.54 and 3.76 Å", "Br2": "1 In at 2.60 Å and 3 Fr (1 at 3.64, 1 at 3.77 and 1 at 3.82 Å)"}, "lowest_mixture_of_other_formulas": [{"formula": "Fr3In2Br9", "space_group": "R-3c", "share_of_atoms": 0.933, "formation_energy_eV_per_atom": -1.51, "structure_is_by_analogy": true}, {"formula": "In", "share_of_atoms": 0.067}], "energy_above_that_mixture_meV_per_atom": 15}, "structure": {"cell": {"a": 9.043, "c": 11.347}, "sites": [["Fr", "2c", 0, 0, 0.2039], ["Fr", "2d", "1/3", "2/3", 0.3718], ["In", "2d", "1/3", "2/3", 0.7517], ["In", "2d", "1/3", "2/3", 0.9938], ["Br", "6g", 0.0902, 0.4094, 0.107], ["Br", "6g", 0.1154, 0.3936, 0.6379]], "relaxed_in": "r²SCAN+rVV10", "before_relaxation": {"source": "a guess, made by putting other elements into another crystal's structure, with its cell estimated from like compounds, by learned potentials and a fit to DFT's volumes", "space_group": "P-3", "cell": {"a": 9.162, "c": 11.491}, "sites": [["Fr", "2c", 0, 0, 0.2106], ["Fr", "2d", "1/3", "2/3", 0.3761], ["In", "2d", "1/3", "2/3", 0.7569], ["In", "2d", "1/3", "2/3", 0.9986], ["Br", "6g", 0.0917, 0.4088, 0.1117], ["Br", "6g", 0.1147, 0.3973, 0.6413]]}}, "notes_on_the_results": {"notes": ["DFT reaches this structure both by itself and after a learned potential has taken the relaxation's first steps. No distortion of lower symmetry was looked for, except any that an order of spins or orbitals brings, so the crystal may be unstable against one.", "Another structure of this formula, one built by analogy with a form of CsInBr₃, in space group Fm-3m, lies 5 meV per atom below the crystal. That structure has a formation energy of −1.400 eV per atom and 37.6 Å³ per atom, and is listed with 10 atoms in its primitive cell. On its own mesh of k-points, that structure's gap is 1.0 eV in r²SCAN+rVV10.", "The relaxed crystal is itself among the listed phases, one built by analogy with a form of KInBr₃.", "No moments survive from a start with parallel spins.", "The band gap is indirect, from Γ to A. At their nearest, the two edges' k-points lie 0.28 Å⁻¹ apart. The least direct gap lies at A."]}, "run_times": {"relaxation_and_ground_state": ["The learned potential PET-MAD, first guess at the structure, which DFT may not use (20 atoms): 9 s on 4 vCPUs (Intel Xeon).", "r²SCAN+rVV10 single point, 2 runs (20 atoms, 18 k-points, spin-polarised): 51 to 77 s each on 16 vCPUs (Intel Xeon).", "r²SCAN+rVV10 single point (20 atoms, 9 k-points): 77 s on 4 vCPUs (Intel Xeon).", "r²SCAN+rVV10 relaxation, 3 runs (20 atoms): from 40 s (4×4×4 k-mesh, 2 steps) to 2.5 min (18 k-points, 9 steps) on 16 vCPUs (Intel Xeon), summing to 4.6 min.", "r²SCAN+rVV10 single point with band energies, 3 runs (20 atoms, 18 k-points): from 28 s (bands at 7 k-points) to 36 s (bands at 37 k-points) on 16 vCPUs (Intel Xeon), summing to 95 s.", "r²SCAN+rVV10+SOC single point with band energies (20 atoms, 9 k-points, bands at 10 k-points): 5.4 min on 16 vCPUs (Intel Xeon).", "Together these used 3.8 vCPU-hours."]}}